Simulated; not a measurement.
{"material": "amorphous Si₉₅Ti₅ oxynitride with 12% N", "family": "silicate, aluminate and oxynitride glasses", "design": {"Al": 0, "Mg": 0, "Sr": 0, "La": 0, "Y": 0, "Sc": 0, "Ta": 0, "Ti": 5, "nitrogen": 12}, "nominal_atomic_percent": {"Si": 32.91, "Ti": 1.73, "O": 57.52, "N": 7.84}, "method": "One small cell of this glass, which a learned potential quenched from the melt. r²SCAN in the DFT code relaxed the atoms without spin, in a cell whose volume the potential had set, and HSE06 was run on the result. A gap lies between a cell's highest filled and lowest empty levels at Γ, so tail and defect states count. The formation energy is from the elements' crystals and O₂ and N₂ molecules, with no correction. The quench is many orders of magnitude faster than any real melt's, and the glass has no hydrogen or pores, so a deposited film may be denser or lighter. This composition may crystallise, unmix or lose nitrogen when it is really melted.", "check_against_measurements": "None of these values has been checked against measurements.", "atoms_in_the_cell": {"N": 6, "O": 45, "Si": 25, "Ti": 2}, "shows_crystalline_order": false, "formation_energy_ev_per_atom": -2.65, "r2scan_gap_ev": 3.954, "hse06_gap_ev": 4.899, "relaxation": {"converged": true, "steps": 15, "energy_change_ev": -0.193, "largest_force_left_ev_per_angstrom": 0.032}, "structure_from_the_learned_potential": {"cubic_cell_side_angstrom": 10.371, "positions_angstrom": {"N": [[2.9, 7.945, 4.239], [1.8, 6.147, 1.459], [5.478, 3.32, 3.247], [10.213, 3.722, 0.367], [5.298, 9.509, 0.24], [7.318, 9.686, 2.59]], "O": [[3.982, 1.332, 4.726], [0.341, 4.87, 3.366], [0.623, 0.801, 0.631], [7.566, 7.469, 1.422], [6.555, 1.073, 9.257], [4.236, 5.856, 3.027], [9.317, 2.292, 8.473], [2.833, 6.924, 6.77], [6.89, 3.135, 7.722], [4.02, 7.056, 0.155], [7.245, 4.886, 1.841], [6.511, 1.006, 4.473], [8.645, 7.559, 7.585], [9.064, 0.68, 4.286], [5.599, 7.486, 4.35], [4.547, 8.526, 2.259], [2.767, 3.558, 3.199], [7.928, 9.56, 10.286], [0.515, 2.608, 4.38], [2.383, 9.161, 0.656], [1.335, 9.831, 2.929], [0.284, 7.461, 3.451], [1.847, 2.592, 9.155], [6.996, 5.214, 4.488], [8.826, 4.839, 7.507], [4.617, 5.354, 5.662], [3.112, 4.247, 7.425], [8.298, 3.1, 3.49], [1.164, 8.894, 5.587], [4.083, 4.475, 1.048], [8.82, 2.718, 5.985], [3.632, 9.538, 6.415], [10.332, 6.37, 9.028], [9.623, 6.083, 1.38], [1.976, 4.848, 5.285], [4.499, 2.646, 8.842], [2.401, 5.2, 9.574], [2.823, 1.637, 7.027], [5.366, 1.078, 6.944], [6.566, 9.081, 8.055], [7.863, 5.902, 9.721], [9.933, 8.928, 1.334], [4.981, 0.783, 2.391], [6.504, 6.912, 6.585], [7.627, 9.151, 5.517]], "Si": [[3.043, 2.823, 8.138], [3.144, 5.713, 0.519], [6.56, 9.856, 9.472], [1.431, 3.917, 4.069], [8.309, 8.921, 1.349], [5.834, 2.019, 8.189], [3.934, 0.771, 6.254], [4.141, 4.252, 2.65], [7.652, 10.236, 4.26], [3.9, 8.578, 0.61], [8.038, 5.991, 0.97], [4.268, 7.389, 3.477], [7.358, 8.261, 6.886], [1.321, 8.591, 3.969], [3.122, 5.364, 6.3], [5.965, 6.175, 5.28], [8.501, 3.244, 7.463], [8.867, 6.177, 8.425], [0.484, 6.184, 2.469], [7.053, 4.109, 3.274], [0.973, 9.787, 1.332], [2.685, 8.313, 5.924], [5.229, 1.675, 3.738], [9.285, 2.288, 4.517], [5.72, 9.822, 1.911]], "Ti": [[0.681, 5.26, 10.296], [0.216, 2.221, 9.851]]}}, "structure_relaxed_by_dft": {"cubic_cell_side_angstrom": 10.371, "positions_angstrom": {"N": [[2.893, 7.939, 4.265], [1.855, 6.127, 1.443], [5.501, 3.324, 3.298], [0.001, 3.674, 0.42], [5.357, 9.434, 0.26], [7.368, 9.661, 2.61]], "O": [[4.023, 1.23, 4.641], [0.336, 4.861, 3.337], [0.682, 0.77, 0.587], [7.646, 7.469, 1.391], [6.469, 1.087, 9.269], [4.273, 5.866, 3.064], [9.094, 2.396, 8.62], [2.777, 6.991, 6.819], [6.716, 3.147, 7.681], [4.083, 6.994, 0.164], [7.318, 4.903, 1.878], [6.564, 1.005, 4.478], [8.676, 7.57, 7.631], [9.106, 0.702, 4.271], [5.598, 7.554, 4.381], [4.551, 8.518, 2.274], [2.769, 3.601, 3.298], [7.959, 9.645, 10.31], [0.501, 2.674, 4.51], [2.429, 9.107, 0.637], [1.367, 9.811, 2.905], [0.296, 7.441, 3.416], [1.627, 2.581, 8.881], [6.966, 5.262, 4.502], [8.64, 4.848, 7.426], [4.579, 5.466, 5.665], [3.137, 4.304, 7.403], [8.305, 3.136, 3.567], [1.109, 8.89, 5.542], [4.117, 4.421, 1.119], [8.742, 2.618, 6.067], [3.532, 9.577, 6.432], [0.023, 6.177, 8.876], [9.702, 6.067, 1.306], [1.931, 4.966, 5.3], [4.337, 2.556, 8.826], [2.474, 5.059, 9.623], [2.792, 1.758, 6.828], [5.301, 1.043, 6.939], [6.615, 9.115, 8.057], [7.927, 5.871, 9.729], [9.983, 8.903, 1.302], [5.08, 0.778, 2.356], [6.529, 6.948, 6.6], [7.694, 9.175, 5.544]], "Si": [[2.937, 2.849, 8.045], [3.201, 5.65, 0.537], [6.584, 9.875, 9.481], [1.408, 3.97, 4.131], [8.367, 8.923, 1.335], [5.71, 2.002, 8.186], [3.891, 0.785, 6.199], [4.142, 4.258, 2.724], [7.704, 10.242, 4.271], [3.939, 8.517, 0.62], [8.105, 5.982, 0.961], [4.264, 7.402, 3.513], [7.409, 8.276, 6.909], [1.319, 8.571, 3.938], [3.086, 5.447, 6.321], [5.951, 6.235, 5.3], [8.337, 3.249, 7.498], [8.88, 6.126, 8.387], [0.533, 6.168, 2.434], [7.068, 4.141, 3.31], [1.024, 9.783, 1.302], [2.624, 8.341, 5.93], [5.286, 1.652, 3.723], [9.281, 2.308, 4.597], [5.77, 9.775, 1.921]], "Ti": [[0.747, 5.222, 10.262], [0.135, 2.217, 9.838]]}}, "run_times": ["a learned potential's quench at 7 K/ps in LAMMPS, 4 melts to a run, 4 runs (396 to 404 atoms): 4,221 to 6,425 s each on 4 vCPUs (AMD EPYC).", "a learned potential's quench of 6 small cells in LAMMPS (78 atoms): 295 s on 4 vCPUs (AMD EPYC).", "r²SCAN relaxation, 6 runs (78 atoms): 30 to 99 s each on 16 vCPUs (Intel Xeon).", "r²SCAN single point, 6 runs (78 atoms): 7 to 19 s each on 16 vCPUs (Intel Xeon).", "HSE06 single point, 6 runs (78 atoms): 17 to 36 s each on 16 vCPUs (Intel Xeon)."]}